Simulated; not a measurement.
{"formula": "MnFeN2", "space_group": "R3m", "property": "altermagnetism and spin splitting", "method": {"name": "r²SCAN", "program": "dft", "known_error": "Its classing of a given order agreed with a second analysis for all 137 antiferromagnets in our tests, so it is as sure as the calculated order and structure."}, "notes": ["The remaining notes are on the crystal's structure and ground state.", "r²SCAN can give a metal moments that are too large, or that the real one lacks, and can choose the wrong order."], "caution": "The crystal's structure or ground state is in some doubt; see the notes after the results.", "structure": {"cell": {"a": 3.126, "c": 15.316}, "sites": [["Mn", "3a", 0, 0, 0], ["Fe", "3a", 0, 0, 0.4985], ["N", "3a", 0, 0, 0.1238], ["N", "3a", 0, 0, 0.6243]], "relaxed_in": "r²SCAN", "starting_structure": "a guess, made by putting other elements into another crystal's structure, and relaxing or resizing it with learned potentials"}, "values": {"is_altermagnet": false, "largest_spin_moment_within_a_sphere_μB": 3.03}, "ground_state": {"method": "r²SCAN", "program": "dft", "energy_above_hull_meV_per_atom": 73, "magnetic_order": "antiferromagnetic"}, "notes_on_the_results": {"notes": ["In the calculated order, spins are opposed in 2/3 of the Fe–Mn pairs at 3.11 Å and in 2/3 of the Fe–Fe pairs at 3.13 Å. The real crystal's pattern can be another.", "It isn't an altermagnet, since a translation takes one spin's atoms to the other's, which makes the two spins' bands the same at every k-point. None of the orders that were searched is one.", "The remaining notes are on the crystal's structure and ground state.", "In its magnetic order, a distortion strains the crystal by up to 1.9% and shifts atoms by up to 0.03 Å, which is averaged out in the structure that is given."]}}